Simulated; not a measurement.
{"formula": "LaYB12", "space_group": "Fm-3m", "property": "Bader charges", "method": {"name": "r²SCAN, with Bader's analysis of the density", "program": "our DFT code", "known_error": "In our tests on over 100 crystals, our DFT code's and VASP's mean charges of an element differed by 0.01 e in the median, and by about 0.3 e at most, in perchlorates, where our DFT code's match a calculation with all the electrons."}, "notes": ["A Bader charge is not an oxidation state: in a salt it's usually smaller, and in an alloy it also counts how the atoms share the space.", "Our own script averages the atoms' charges, and gives any maximum of the density on a bond between two like atoms of a non-metal or metalloid to those atoms.", "Electrons between the atoms, as in an electride, count as an atom's unless the density has a maximum there."], "structure": {"cell": {"a": 8.244}, "sites": [["La", "4a", 0, 0, 0], ["Y", "4b", 0.5, 0.5, 0.5], ["B", "48g", 0.0997, 0.25, 0.25]], "relaxed_in": "r²SCAN", "starting_structure": "a guess, made by putting other elements into another crystal's structure, and relaxing or resizing it with learned potentials"}, "values": {"mean_charges_e": {"La": 1.76, "Y": 1.93, "B": -0.31}, "mean_basin_volumes_Å3": {"La": 19.4, "Y": 15.4, "B": 8.8}}, "ground_state": {"method": "r²SCAN", "program": "our DFT code", "energy_above_hull_meV_per_atom": 10, "magnetic_order": "none"}, "run_times": {"this_property": ["Our DFT code, r²SCAN single point with Bader charges (14 atoms, 9×9×9 k-mesh): 16 s on 4 vCPUs (AMD EPYC)."]}}